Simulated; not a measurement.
{"title": "V dissolved in Ti₃SiC₂", "series": ["Guests in Ti₃SiC₂, between the sites", "Guests in Ti₃SiC₂, on the Si site", "Guests in Ti₃SiC₂, on the Ti site", "V in conducting carbides, between the sites", "V in conducting carbides, on a metal's site", "V in conducting carbides, on a non-metal's site"], "method": "Plane-wave PAW DFT in our DFT code, in a neutral periodic cell of the ideal crystal, of fixed size, at 0 K, with no zero-point energy or spin–orbit coupling. The learned potential PET-OMat-S 1.0 proposed starting structures, and gives none of the values. r²SCAN relaxed them with quicker settings: a 2×2×2 k-mesh, a smearing of 0.2 eV, coarser grids, larger cores for a host's late metals, and plane waves that fade out around 390 eV. r²SCAN's energies are single points at those structures, on a 6×6×4 mesh (interpolated from a coarser one) with that cutoff at 390 eV and a search for lower electronic and magnetic states, and are extrapolated from a smearing of 0.1 eV to none. PBEsol, RPBE and optB86b-vdW gave single points on the coarse mesh, with spin only where r²SCAN has moments and with those structures stretched to each one's own lattice, and take r²SCAN's correction for the mesh.", "definitions": "A solution energy is that of putting one guest atom in the crystal, and is positive where that costs energy. The guest comes from body-centred cubic V. A removed host atom joins its own pure element (hexagonal close-packed Ti; diamond-cubic Si; diamond), so energies for different sites aren't for one equilibrium. A relaxation volume is by how much the defect would swell the crystal at a fixed shape (which the bulk modulus also assumes), from the cell's pressure. The strain energy is roughly what that swelling would take off the solution energy, and hasn't been taken off.", "known_errors": "These solution energies haven't been checked against measurements. In tests, a final mesh 1.6 times as dense moved 9 solution energies by 0.03 eV on average (0.9% of their size, and 0.06 eV at most). Cells of twice the size moved 15 solution energies by 0.05 eV on average (1.4% of their size, and 0.19 eV at most). VASP in our DFT code's place moved 9 solution energies by 0.01 eV on average (0.3% of their size, and 0.03 eV at most).", "host": {"name": "Ti₃SiC₂", "structure": "layered MAX phase", "space_group": "P6_3/mmc (194)", "r²SCAN lattice constants, Å": [3.067, 3.067, 17.681], "r²SCAN bulk modulus, GPa": 193, "supercell": "192 sites, at least 12.27 Å from their images", "formation energy, eV per atom": {"r²SCAN": -0.97, "PBEsol": -0.93, "RPBE": -0.86, "optB86b-vdW": -0.93}, "r²SCAN mean Bader charges, e": {"Ti": 1.62, "Si": -1.04, "C": -1.92}}, "sites": {"on the Ti site": {"solution energy, eV": {"against pure Ti": {"r²SCAN": 0.67, "PBEsol": 0.59, "RPBE": 0.58, "optB86b-vdW": 0.64}}, "agreement": "r²SCAN, PBEsol, RPBE and optB86b-vdW put it from 0.58 to 0.67 eV, a spread of 13% of r²SCAN's value.", "in r²SCAN": {"guest's nearest atoms' distances, Å": {"C": [2.02, 2.02, 2.02]}, "guest's Bader charge, e": 1.33, "guest's Bader volume, Å³": 9.2, "guest's moment, μB": 0.0, "relaxation volume, Å³": -3.8, "those distances in the perfect crystal, Å": {"C": [2.09, 2.09, 2.09], "Si": [2.7, 2.7, 2.7]}, "guest's distance from the site, Å": 0.07, "largest move of a host atom, Å": 0.11, "strain energy of the fixed cell, eV": 0.0, "atoms around the guest (x y z from it, Å)": "C -1.51 0.87 1.03; C 1.51 0.87 1.03; C 0.00 -1.74 1.03; Si 0.01 1.66 -2.07; Si 1.44 -0.83 -2.07; Si -1.44 -0.84 -2.07; Ti 0.00 1.77 2.32; Ti -1.53 -0.89 2.32; Ti 1.53 -0.89 2.32; Ti 1.52 2.65 -0.08; Ti -3.05 0.00 -0.08; Ti 3.05 0.00 -0.08; Ti -1.52 2.65 -0.08; Ti 1.53 -2.64 -0.09; Ti -1.53 -2.64 -0.08", "each Wyckoff site's energy over the lowest, with the quicker settings, eV": [["2a", 0.18], ["4f", 0.0]]}}, "on the Si site": {"solution energy, eV": {"against pure Si": {"r²SCAN": 1.41, "PBEsol": 1.97, "RPBE": 1.56, "optB86b-vdW": 1.76}}, "agreement": "r²SCAN, PBEsol, RPBE and optB86b-vdW put it from 1.41 to 1.97 eV, a spread of 40% of r²SCAN's value.", "in r²SCAN": {"guest's nearest atoms' distances, Å": {"Ti": [2.75, 2.75, 2.75, 2.75, 2.75, 2.75], "Si": [2.84, 2.84, 2.84, 2.85, 2.85, 2.85]}, "guest's Bader charge, e": 0.06, "guest's Bader volume, Å³": 15.3, "guest's moment, μB": 1.54, "relaxation volume, Å³": 4.2, "guest's moment in the other methods, μB": {"PBEsol": 0.0, "RPBE": 0.0, "optB86b-vdW": 0.0}, "those distances in the perfect crystal, Å": {"Ti": [2.7, 2.7, 2.7, 2.7, 2.7, 2.7], "Si": [3.07, 3.07, 3.07, 3.07, 3.07, 3.07]}, "guest's distance from the site, Å": 0.0, "largest move of a host atom, Å": 0.23, "strain energy of the fixed cell, eV": 0.0, "atoms around the guest (x y z from it, Å)": "Ti 0.00 -1.75 2.12; Ti -1.51 0.88 2.12; Ti -1.51 0.87 -2.12; Ti 0.00 -1.75 -2.12; Ti 1.52 0.87 -2.12; Ti 1.52 0.88 2.12; Si -2.84 -0.01 0.00; Si 2.84 -0.01 0.00; Si -1.41 2.47 0.00; Si 1.43 -2.46 0.00; Si -1.43 -2.46 0.00; Si 1.42 2.47 0.00"}}, "added, as an interstitial": {"solution energy, eV": {"r²SCAN": 1.88, "PBEsol": 2.09, "RPBE": 1.96, "optB86b-vdW": 2.12}, "agreement": "r²SCAN, PBEsol, RPBE and optB86b-vdW put it from 1.88 to 2.12 eV, a spread of 13% of r²SCAN's value.", "in r²SCAN": {"form": "The guest lies off the sites, 0.95 Å from the nearest. Empty or shared site: Si (1.0 Å from the guest). An atom of Si (2.3 Å from the guest) lies off the sites, 2.31 Å from an atom of Si.", "guest's nearest atoms' distances, Å": {"Si": [2.31, 2.41, 2.54, 2.68], "Ti": [2.5, 2.5, 2.73, 2.74]}, "guest's Bader charge, e": 0.21, "guest's Bader volume, Å³": 13.4, "guest's moment, μB": 1.29, "relaxation volume, Å³": 12.5, "guest's moment in the other methods, μB": {"PBEsol": 0.0, "RPBE": 0.0, "optB86b-vdW": 0.0}, "atoms around the guest (x y z from it, Å)": "Si 1.61 -1.66 0.00; Si -1.47 1.92 0.00; Ti -1.30 -0.01 2.13; Ti -1.30 -0.01 -2.13; Si 1.82 1.77 0.00; Si -2.53 -0.88 0.00; Ti 1.80 -0.03 2.06; Ti 1.80 -0.03 -2.06; Ti 0.24 2.60 2.02; Ti 0.24 2.60 -2.02; C 0.27 0.85 3.19; C 0.27 0.85 -3.19; Ti 0.26 -2.68 2.01; Ti 0.26 -2.68 -2.02", "strain energy of the fixed cell, eV": 0.04}}}, "run_times": ["r²SCAN relaxation of the perfect supercell, in our DFT code (192 atoms): 189 s on 16 vCPUs (AMD EPYC).", "r²SCAN single points at the full cutoff, on the fine mesh with a search for lower electronic states, and on the coarse mesh, in our DFT code (192 atoms): 1,131 s on 32 vCPUs (AMD EPYC).", "single points in PBEsol, RPBE, optB86b-vdW, in our DFT code (192 atoms): 349 s on 8 vCPUs (AMD EPYC).", "relaxations of a reference crystal or molecule in each functional, in our DFT code, 10 runs (1 to 12 atoms): 4 to 38 s each on 8 vCPUs (AMD EPYC).", "a search for single sites' forms with the learned potential PET-OMat-S 1.0, which only proposes structures, 2 runs (192 atoms): 68 to 112 s each on 4 vCPUs (Intel Xeon).", "r²SCAN relaxations of one site, in our DFT code, 2 runs (192 atoms): 889 to 2,043 s each on 8 vCPUs (AMD EPYC 9755).", "r²SCAN single points at the full cutoff, on the fine mesh with a search for lower electronic states, and on the coarse mesh, in our DFT code, 5 runs (192 to 193 atoms): 38 to 65 s each on one H100.", "single points in PBEsol, RPBE, optB86b-vdW, in our DFT code, 3 runs (192 to 193 atoms): 13 to 108 s each on one H100.", "a search for forms and paths with the learned potential PET-OMat-S 1.0, which only proposes structures, 2 runs (193 atoms): 3,066 to 6,221 s each on 8 vCPUs (AMD EPYC, Intel Xeon).", "a stretch of the search for the lowest path, which is many r²SCAN relaxations and elastic bands, in our DFT code, 2 runs (193 atoms): 2 to 3,073 s each on one H100."]}